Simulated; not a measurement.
{"series": "Mg at the Σ3 (111)[1-10] symmetric tilt boundary of fcc metals", "what_changes": "the host", "about": "These values are gathered from the members' own records, and the series may have further members that aren't given here. A pair of members is compared in the methods that have both. The methods disagree on it if two put it in opposite orders, each by more than any stated margin, and it's otherwise too close to tell if one is within that margin. Signs are counted likewise. A percentage is null where the mean size is within the margin. Agreement between methods doesn't show that they're right.", "quantities": [{"quantity": "segregation energy, in eV: the guest's lowest form at the boundary less its lowest in the bulk, so negative where it's bound", "methods_and_checks": ["r²SCAN relaxations, from a learned potential's search, with the other methods as single points on those structures, scaled to their own lattices. They're at 0 K, with one guest in a small periodic cell. In our tests on 14 cases in metals, twice the area moved the lowest segregation energy by 0.04 eV on average (6% of the mean size, and at most 0.20 eV), and the change in the work of separation by 0.05 eV on average (5% of the mean size, and at most 0.39 eV). Harder searches on other potentials found a form over 0.05 eV lower, in the bulk or at the boundary, in none of 40 random cases, and on the faces in 1 of 40. This sort missed its lab check, of segregation energies in metals. Differences between guests' enthalpies in one metal were off by 0.43 eV, or 139% of their measured size. The median of three of our higher-energy boundaries stood for a polycrystal. Ours is the lowest site's energy at 0 K, while a measurement is made hot, and averages over many sites."], "members": [{"member": "Al", "r²SCAN": -0.03, "PBEsol": -0.03, "RPBE": -0.03}, {"member": "Cu", "r²SCAN": 0.0, "PBEsol": 0.0, "RPBE": 0.0}, {"member": "Rh", "r²SCAN": -0.1, "PBEsol": -0.09, "RPBE": -0.08}, {"member": "Ir", "r²SCAN": -0.19, "PBEsol": -0.2, "RPBE": -0.18}], "agreement": {"margin": 0.05, "all methods": {"on_each_member's_sign": {"agree": 2, "disagree": 0, "too_close_to_tell": 2}, "on_each_pair's_order": {"agree": 4, "disagree": 0, "too_close_to_tell": 2}}, "PBEsol against r²SCAN": {"on_each_member's_sign": {"agree": 2, "disagree": 0, "too_close_to_tell": 2}, "on_each_pair's_order": {"agree": 5, "disagree": 0, "too_close_to_tell": 1}, "mean_difference": 0.0, "mean_absolute_difference_as_percent_of_the_mean_size": 6.3, "mean_absolute_difference_in_changes_between_members_as_percent_of_their_mean_size": 9.4}, "RPBE against r²SCAN": {"on_each_member's_sign": {"agree": 2, "disagree": 0, "too_close_to_tell": 2}, "on_each_pair's_order": {"agree": 4, "disagree": 0, "too_close_to_tell": 2}, "mean_difference": 0.0075, "mean_absolute_difference_as_percent_of_the_mean_size": 9.4, "mean_absolute_difference_in_changes_between_members_as_percent_of_their_mean_size": 10.9}}}, {"quantity": "change in the ideal work of separation, in eV for each guest, when the boundary is parted into two free faces, with the guest in its lowest form on or just under either face", "methods_and_checks": ["r²SCAN relaxations, from a learned potential's search, with the other methods as single points on those structures, scaled to their own lattices. They're at 0 K, with one guest in a small periodic cell. In our tests on 14 cases in metals, twice the area moved the lowest segregation energy by 0.04 eV on average (6% of the mean size, and at most 0.20 eV), and the change in the work of separation by 0.05 eV on average (5% of the mean size, and at most 0.39 eV). Harder searches on other potentials found a form over 0.05 eV lower, in the bulk or at the boundary, in none of 40 random cases, and on the faces in 1 of 40. This sort passed its lab check, of the sign of a guest's effect on cohesion in metals. Most of those measurements are loose, and the size of the change is unchecked."], "members": [{"member": "Al", "r²SCAN": -0.27, "PBEsol": -0.27, "RPBE": -0.25}, {"member": "Cu", "r²SCAN": -0.6, "PBEsol": -0.63, "RPBE": -0.36}, {"member": "Rh", "note": "In r²SCAN, on the faces, the cell without the guest is magnetic, which may be an artefact.", "r²SCAN": -0.55, "PBEsol": -0.69, "RPBE": -0.46}, {"member": "Ir", "r²SCAN": -0.52, "PBEsol": -0.64, "RPBE": -0.47}], "agreement": {"margin": 0.05, "all methods": {"on_each_member's_sign": {"agree": 4, "disagree": 0}, "on_each_pair's_order": {"agree": 3, "disagree": 1, "too_close_to_tell": 2}}, "PBEsol against r²SCAN": {"on_each_member's_sign": {"agree": 4, "disagree": 0}, "on_each_pair's_order": {"agree": 3, "disagree": 0, "too_close_to_tell": 3}, "mean_difference": -0.0725, "mean_absolute_difference_as_percent_of_the_mean_size": 14.9, "mean_absolute_difference_in_changes_between_members_as_percent_of_their_mean_size": 50.0}, "RPBE against r²SCAN": {"on_each_member's_sign": {"agree": 4, "disagree": 0}, "on_each_pair's_order": {"agree": 3, "disagree": 1, "too_close_to_tell": 2}, "mean_difference": 0.1, "mean_absolute_difference_as_percent_of_the_mean_size": 20.6, "mean_absolute_difference_in_changes_between_members_as_percent_of_their_mean_size": 68.6}}}]}